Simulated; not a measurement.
{"formula": "Rb4PoO4", "space_group": "P-1", "property": "band gap", "method": {"name": "HSE06, without phonons or spin–orbit coupling, but for the values that name the coupling", "program": "dft", "known_error": "In our tests on 150 semiconductors to which it gave 1 to 4 eV, HSE06 missed the measured gap by 0.3 eV on average, and was up to about 1 eV too narrow in ionic ones."}, "notes": ["HSE06's band edges were sought on its k-mesh, at points where the ground state's bands lie at or near their edges, and where its own levels pointed to a narrower gap. So a place that symmetry doesn't fix is usually taken from those bands, and is only rough.", "The change that spin–orbit coupling makes to the gap is from HSE06 made self-consistent with it.", "In our tests on 16 gaps under 4 eV, HSE06 with the coupling was 0.2 eV narrower than measured on average, and it can be 1 eV narrower in an ionic crystal.", "Coordinates of k are in the reciprocal axes of the conventional cell.", "The remaining notes are on the crystal's structure and ground state.", "Nearly all the compounds of Po from which the hull is built are copies of like elements' compounds, so a missing competing phase is likelier than usual."], "values": {"band_gap_eV": 3.3, "gap_type": "indirect", "valence_top_at": "zone-boundary point k = (0.5, 0.5, 0)", "conduction_bottom_at": "near k = (0.38, 0.13, −0.12)", "least_direct_gap_eV": 3.33, "least_direct_gap_at": "near k = (0.4, 0.3, 0.04)", "band_gap_with_spin_orbit_eV": 3.17, "gap_type_with_spin_orbit": "indirect, but nearly direct", "least_direct_gap_with_spin_orbit_eV": 3.2}, "structure": {"cell": {"a": 6.955, "b": 7.03, "c": 10.243, "alpha": 74.67, "beta": 70.93, "gamma": 64.51}, "sites": [["Rb", "2i", -0.0013, 0.2248, 0.0526], ["Rb", "2i", 0.07, 0.263, 0.667], ["Rb", "2i", 0.2605, 0.7321, 0.5387], ["Rb", "2i", 0.4616, 0.7011, 0.1226], ["Po", "2i", 0.3621, 0.1841, 0.2742], ["O", "2i", 0.1456, 0.028, 0.2961], ["O", "2i", 0.2175, 0.4249, 0.136], ["O", "2i", 0.3285, 0.4128, 0.3947], ["O", "2i", 0.3401, 0.9438, 0.8711]], "relaxed_in": "r²SCAN", "starting_structure": "a guess, made by putting other elements into another crystal's structure, with its cell estimated from like compounds, by learned potentials and a fit to DFT's volumes"}, "ground_state": {"method": "r²SCAN", "program": "dft", "energy_above_hull_meV_per_atom": 0, "band_gap_eV": 2.63, "band_gap_with_spin_orbit_eV": 2.51, "magnetic_order": "none"}, "run_times": {"this_property": ["HSE06 single point with band energies (18 atoms, 24 k-points, bands at 7 k-points): 56 s on 32 vCPUs (Intel Xeon).", "HSE06 single point with band energies (18 atoms, 12 k-points, bands at 5 k-points): 37 s on 16 vCPUs (Intel Xeon).", "HSE06+SOC single point with band energies (18 atoms, 12 k-points, bands at 5 k-points): 12 min on 32 vCPUs (Intel Xeon).", "Together these used 6.9 vCPU-hours."]}}